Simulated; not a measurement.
{"material": "P2₁/c HfO₂(111) on Pbam PbZrO₃(100)", "family": "junctions of semiconductors and insulators", "design": {"substrate": "PbZrO3", "film": "HfO2", "fit": 1}, "method": "One abrupt interface between two stoichiometric slabs in vacuum, at 0 K, with the film strained to the substrate. Indices are on the axes of each space group's standard setting. Each crystal was relaxed beforehand in r²SCAN+rVV10 in VASP. The learned potential PET-MAD ranked its faces and endings, and with D3 chose the arrangement, and but for magnetic metals and some other magnets set the film's thinning and inner displacements and each slab's far face, which DFT holds as they are. r²SCAN+rVV10 in our DFT code (PAW, 480 eV, dipole correction) relaxed up to 6 Å on each side of the interface, and the same atoms of each slab alone, for up to three pairs of endings. The values are those of the pair with the highest work of separation less the cost of its two cuts, which is the potential's less what the bare slabs gain in DFT. Band edges are those of the unstrained bulk crystals in HSE06, plus any spin–orbit shift from r²SCAN in VASP, lined up by the atoms' potentials in each slab's middle, and followed to the interface along any field there.", "check_against_measurements": {"summary": "The valence offsets were compared with published measurements on 103 pairs, whatever face was measured, and the conduction offsets on 40, many of them derived from measured gaps. They were 0.91 and 0.93 eV off (root mean square). Half of the valence offsets were within 0.38 eV, but 19 missed by over 1 eV, and the worst by 3.9 eV. Sorted afterwards, those with a face that is said to be made neutral by a partly filled plane, or with a warning of a field, did no better than predicting no change, and those with a gap of over 6 eV were about 1.2 eV off. The work and the dipole are unchecked. About a fifth of the library was added after this comparison: most of its magnets, ordered alloys and semimetals, every crystal of over 24 atoms, and those with Pr, Nd or a noble gas.", "properties": {"valence offset": {"bar": "missed, with a mean error in a change of 0.92 eV, against a bar of 0.35 and 1.76 for predicting no change", "least_change_taken_as_resolved": "0.95 eV"}, "conduction offset": {"bar": "missed, with a mean error in a change of 0.70 eV, against a bar of 0.35 and 1.42 for predicting no change", "least_change_taken_as_resolved": "0.95 eV"}}}, "warnings": ["Only those faces of PbZrO₃ that have small cells were tried, so it may have one of lower energy.", "Nothing tests how far the two crystals would react in time, or whether this interface could be grown. Other faces, endings or oxygen contents can give very different values."], "caution": "Some of these results are doubtful; see the notes after them.", "substrate": {"formula": "PbZrO3", "space_group": "Pbam", "lattice_lengths_A": [5.88, 11.804, 8.193], "face": "(100)", "cells_in_the_ending": 1, "outer_planes_before_relaxing": "PbO₂, PbZr₂ at 0.4 Å, O₆ at 1.7 Å, O₂ at 1.9 Å (the cut goes through a plane of Pb₂Zr₄O₂, and leaves it partly filled, with PbZr₂O₂)", "on_the_relaxed_bare_face": "each element's outermost atom lies at a depth of 0.0 Å for O, 0.6 Å for Zr and 0.7 Å for Pb", "hse06_gap_eV": 3.53, "r2scan_rvv10_gap_without_spin_orbit_coupling_eV": 3.12, "spin_orbit_coupling_included": true, "bare_ionisation_energy_eV": 5.53, "bare_electron_affinity_eV": 2.0}, "film": {"formula": "HfO2", "space_group": "P2_1/c", "lattice_lengths_A": [5.093, 5.17, 5.267], "face": "(111)", "cells_in_the_ending": 1, "outer_planes_before_relaxing": "O₂, O₂ at 0.6 Å, Hf₃ at 1.1 Å, Hf at 1.3 Å", "on_the_relaxed_bare_face": "each element's outermost atom lies at a depth of 0.0 Å for O and 1.0 Å for Hf", "note": "The lattice lengths are the unstrained crystal's, and the bare levels the strained film's.", "hse06_gap_eV": 5.67, "r2scan_rvv10_gap_without_spin_orbit_coupling_eV": 4.57, "spin_orbit_coupling_included": true, "bare_ionisation_energy_eV": 8.08, "bare_electron_affinity_eV": 2.41}, "fit": "2 cells of HfO₂(111) on 1 of PbZrO₃(100), with [10-1] along [001], in 96.7 Å² and 308 atoms; the film is strained by +3.8% and −4.3% in the plane and +0.6% along its normal", "values": {"valence_offset_eV": -2.29, "conduction_offset_eV": -0.16, "work_of_separation_J_per_m2": 1.12, "shortest_distance_across_A": 2.05, "interface_dipole_eV": 0.25, "alignment": "staggered (type II), with the lower conduction edge in HfO₂ and the higher valence edge in PbZrO₃"}, "standard_errors": {}, "definitions": {"valence_offset_eV": "The film's valence edge less the substrate's.", "conduction_offset_eV": "The film's conduction edge less the substrate's.", "work_of_separation_J_per_m2": "The energy to part the interface into two relaxed slabs, with the film still strained.", "shortest_distance_across_A": "The shortest distance between an atom of the substrate and one of the film.", "interface_dipole_eV": "How far joining raises the film's levels against the substrate's, from where a common vacuum level puts them."}, "search": ["the learned potential PET-MAD, with D3's dispersion, relaxed 32 placings of 2 pairs of endings, and has a work of separation of 1.21 J/m² for this one", "PbZrO₃ ends, before relaxing and in one cell of its face, in PbO₂, PbZr₂ at 0.4 Å, O₆ at 1.7 Å, O₂ at 1.9 Å (the cut goes through a plane of Pb₂Zr₄O₂, and leaves it partly filled, with PbZr₂O₂)", "HfO₂ ends, before relaxing and in one cell of its face, in O₂, O₂ at 0.6 Å, Hf₃ at 1.1 Å, Hf at 1.3 Å"], "other_endings": ["in the same DFT with PbZrO₃ ending in O₂, Pb₂Zr₂ at 0.4 Å, O₆ at 1.7 Å, O₂ at 1.9 Å (the cut goes through a plane of Pb₃Zr₄O₃, and leaves it partly filled, with Pb₂Zr₂O), which ranks 0.03 J/m² behind: valence offset −2.14 eV, conduction offset −0.01 eV, dipole +0.31 eV and work of separation 1.09 J/m², with a bare ionisation energy of 5.63 eV for PbZrO₃ and Hf–O nearest across (its joined cell's furthest atom, of Pb, moved 0.54 Å)"], "bonding": "shortest distance across 2.05 Å (Hf–O, the film's atom first); contacts within 1.17 times their covalent radii and 0.7 Å of both atoms' shortest: Hf–O 2.1 per nm² at 2.05–2.11 Å, O–Zr 3.1 per nm² at 2.25–2.36 Å", "structure": {"cell_A": [[8.193, 0.0, 0.0], [0.0, 11.804, 0.0], [0.0, 0.0, 56.0]], "symbols": "O Pb O Zr Zr Pb O O O O O O O O O Pb Pb O Zr Zr Zr Zr O Pb Pb O O O O O O O O O O Pb Pb O Zr Zr Zr Zr O Pb Pb O O O O O O O O O O Pb Pb O Zr Zr Zr Zr O Pb Pb O O O O O O O O O O Pb Pb O Zr Zr Zr Zr O Pb Pb O O O O O O O O O O Pb Pb O Zr Zr Zr Zr O Pb Pb O O O O O O O O O O Pb Pb O Zr Zr Zr Zr O Pb Pb O O O O O O O O O Pb Zr Zr O Pb O O O O O Hf Hf Hf Hf O O O O O O O O Hf Hf Hf Hf O O O O O O O O Hf Hf Hf Hf O O O O O O O O Hf Hf Hf Hf O O O O O O O O Hf Hf Hf Hf O O O O O O O O Hf Hf Hf Hf O O O O O O O O Hf Hf Hf Hf O O O O O O O O Hf Hf Hf Hf O O O O O O O O Hf Hf Hf Hf O O O O O O O O Hf Hf Hf Hf O O O O O O O O Hf Hf Hf Hf O O O O O O O O Hf Hf Hf Hf O O O O O O O O Hf Hf Hf Hf O O O O O O O O Hf Hf Hf Hf O O O O", "substrate_atoms": 140, "positions_from_the_learned_potential_A": [[0.01, 1.38, 7.12], [8.18, 10.06, 7.79], [4.1, 1.5, 7.17], [2.04, 1.48, 7.71], [6.16, 1.47, 7.71], [4.09, 4.59, 7.98], [2.06, 3.02, 8.82], [6.14, 3.01, 8.83], [5.6, 5.87, 9.11], [2.59, 5.87, 9.11], [6.25, 11.74, 8.91], [1.96, 11.76, 8.92], [6.77, 8.96, 9.1], [1.41, 8.96, 9.1], [8.19, 4.58, 10.45], [4.1, 7.16, 10.26], [8.19, 7.52, 10.2], [4.1, 3.99, 10.46], [6.12, 10.35, 10.47], [2.07, 10.35, 10.47], [6.19, 4.46, 10.5], [2.0, 4.46, 10.5], [4.1, 9.98, 10.59], [8.19, 1.55, 10.74], [4.09, 1.71, 10.81], [0.0, 10.82, 10.88], [6.3, 2.72, 11.73], [1.9, 2.72, 11.73], [2.41, 11.7, 12.04], [5.79, 11.7, 12.04], [2.29, 5.88, 11.98], [5.9, 5.88, 11.98], [1.7, 8.87, 12.0], [6.49, 8.87, 12.0], [0.0, 1.11, 13.12], [4.1, 10.35, 13.13], [0.0, 10.28, 13.17], [4.1, 1.86, 13.26], [2.05, 7.37, 13.36], [6.14, 7.37, 13.36], [2.05, 1.47, 13.46], [6.14, 1.47, 13.46], [4.1, 7.76, 13.56], [0.0, 4.38, 13.65], [4.1, 4.45, 13.69], [0.0, 7.01, 13.71], [1.79, 3.09, 14.7], [6.41, 3.09, 14.7], [5.75, 5.9, 14.88], [2.44, 5.9, 14.88], [5.96, 0.0, 14.88], [2.23, 0.0, 14.88], [6.41, 8.72, 15.06], [1.79, 8.72, 15.06], [0.0, 4.79, 16.06], [4.1, 7.35, 16.07], [0.0, 7.42, 16.11], [4.1, 4.04, 16.2], [6.14, 10.34, 16.3], [2.05, 10.34, 16.3], [6.14, 4.43, 16.4], [2.05, 4.43, 16.4], [4.1, 9.95, 16.5], [0.0, 1.52, 16.59], [4.1, 1.45, 16.63], [0.0, 10.69, 16.65], [6.41, 2.82, 17.64], [1.79, 2.82, 17.64], [2.44, 0.0, 17.82], [5.75, 0.0, 17.82], [2.23, 5.9, 17.82], [5.96, 5.9, 17.82], [1.79, 8.99, 18.0], [6.41, 8.99, 18.0], [0.0, 1.11, 19.0], [4.1, 10.35, 19.01], [0.0, 10.28, 19.05], [4.1, 1.86, 19.14], [2.05, 7.37, 19.24], [6.14, 7.37, 19.24], [2.05, 1.47, 19.34], [6.14, 1.47, 19.34], [4.1, 7.76, 19.44], [0.0, 4.38, 19.53], [4.1, 4.45, 19.57], [0.0, 7.01, 19.59], [1.79, 3.09, 20.58], [6.41, 3.09, 20.58], [5.75, 5.9, 20.76], [2.44, 5.9, 20.76], [5.96, 0.0, 20.76], [2.23, 0.0, 20.76], [6.41, 8.72, 20.94], [1.79, 8.72, 20.94], [0.0, 4.79, 21.94], [4.1, 7.35, 21.95], [0.0, 7.42, 21.99], [4.1, 4.04, 22.08], [6.14, 10.34, 22.18], [2.05, 10.34, 22.18], [6.14, 4.43, 22.28], [2.05, 4.43, 22.28], [4.1, 9.95, 22.38], [8.15, 1.46, 22.55], [4.14, 1.37, 22.52], [8.19, 10.62, 22.49], [6.47, 2.92, 23.64], [1.67, 2.97, 23.68], [2.38, 0.12, 23.57], [5.82, 0.1, 23.59], [2.28, 5.95, 23.63], [5.92, 5.92, 23.66], [1.9, 9.1, 23.91], [6.29, 9.08, 23.92], [8.18, 0.97, 24.78], [4.08, 10.06, 24.84], [0.02, 10.23, 24.92], [4.11, 1.76, 25.09], [2.01, 7.34, 25.17], [6.18, 7.34, 25.13], [2.07, 1.45, 25.18], [6.14, 1.4, 25.27], [4.1, 7.81, 25.05], [8.19, 4.26, 25.4], [4.1, 4.62, 25.37], [0.0, 7.27, 25.18], [1.4, 2.83, 26.56], [6.75, 2.88, 26.5], [5.54, 5.96, 26.53], [2.6, 5.91, 26.5], [6.35, 11.8, 26.8], [1.9, 0.0, 26.61], [6.15, 8.72, 26.86], [2.1, 8.84, 26.78], [4.12, 7.16, 27.75], [6.26, 10.21, 28.01], [2.14, 10.38, 27.93], [4.2, 10.45, 28.47], [0.03, 1.81, 27.93], [0.05, 10.3, 28.77], [3.04, 10.15, 48.88], [2.04, 1.11, 48.58], [2.74, 7.33, 48.51], [4.0, 4.16, 48.34], [5.86, 3.1, 47.9], [0.15, 0.35, 47.84], [3.57, 11.6, 47.67], [2.38, 2.91, 47.58], [4.21, 1.79, 47.27], [1.21, 4.59, 47.23], [1.89, 10.96, 46.74], [0.74, 1.94, 46.61], [3.28, 5.89, 46.05], [6.25, 2.73, 45.85], [2.86, 3.22, 45.62], [3.98, 0.01, 45.45], [1.75, 4.9, 45.12], [4.4, 2.01, 45.0], [7.96, 1.58, 44.87], [2.37, 10.51, 44.74], [0.17, 3.59, 44.4], [1.27, 0.36, 44.25], [1.97, 6.78, 44.02], [4.98, 3.59, 43.79], [3.31, 1.77, 43.25], [2.25, 4.48, 43.02], [2.98, 10.92, 42.77], [8.15, 1.78, 42.61], [1.85, 0.74, 42.25], [0.38, 3.78, 42.16], [3.93, 3.32, 42.03], [2.46, 6.37, 41.94], [4.34, 5.33, 41.58], [5.42, 2.09, 41.42], [2.06, 2.63, 41.17], [1.0, 5.33, 40.94], [7.49, 3.52, 40.42], [2.33, 0.32, 40.19], [3.07, 6.76, 39.94], [4.14, 3.52, 39.79], [6.03, 2.48, 39.42], [4.56, 5.53, 39.34], [4.01, 10.97, 39.2], [2.54, 2.21, 39.11], [4.43, 1.17, 38.75], [1.41, 3.83, 38.6], [2.15, 10.27, 38.35], [1.08, 1.17, 38.11], [3.48, 5.26, 37.59], [2.41, 7.97, 37.36], [3.15, 2.6, 37.11], [4.22, 11.17, 36.96], [2.01, 4.23, 36.6], [4.64, 1.37, 36.51], [8.19, 0.91, 36.37], [2.62, 9.86, 36.28], [0.41, 2.91, 35.92], [1.49, 11.48, 35.77], [2.23, 6.12, 35.52], [5.26, 2.92, 35.29], [3.58, 1.08, 34.73], [2.51, 3.81, 34.52], [3.18, 10.21, 34.24], [0.2, 1.11, 34.13], [2.07, 0.05, 33.75], [0.6, 3.11, 33.7], [4.16, 2.67, 33.56], [2.74, 5.68, 33.46], [4.6, 4.69, 33.09], [5.69, 1.49, 32.92], [2.31, 1.94, 32.68], [1.23, 4.68, 32.48], [7.78, 2.8, 31.97], [2.52, 11.4, 31.72], [3.26, 5.97, 31.27], [4.3, 2.95, 31.25], [2.09, 7.64, 30.99], [5.01, 4.9, 30.93], [0.22, 4.34, 30.75], [2.76, 1.55, 30.68], [4.62, 0.61, 30.3], [1.58, 3.11, 29.99], [2.35, 9.39, 29.92], [1.77, 0.29, 29.47], [7.14, 4.25, 48.88], [6.14, 7.01, 48.58], [6.84, 1.43, 48.51], [8.1, 10.06, 48.34], [1.76, 9.0, 47.9], [4.25, 6.25, 47.84], [7.66, 5.7, 47.67], [6.48, 8.81, 47.58], [0.11, 7.69, 47.27], [5.31, 10.49, 47.23], [5.98, 5.06, 46.74], [4.84, 7.84, 46.61], [7.38, 11.79, 46.05], [2.15, 8.63, 45.85], [6.96, 9.12, 45.62], [8.08, 5.91, 45.45], [5.85, 10.81, 45.12], [0.3, 7.91, 45.0], [3.87, 7.48, 44.87], [6.47, 4.61, 44.74], [4.26, 9.49, 44.4], [5.36, 6.27, 44.25], [6.07, 0.88, 44.02], [0.88, 9.49, 43.79], [7.41, 7.67, 43.25], [6.34, 10.38, 43.02], [7.08, 5.02, 42.77], [4.06, 7.68, 42.61], [5.94, 6.64, 42.25], [4.47, 9.69, 42.16], [8.03, 9.23, 42.03], [6.55, 0.47, 41.94], [0.25, 11.23, 41.58], [1.32, 7.99, 41.42], [6.16, 8.53, 41.17], [5.09, 11.23, 40.94], [3.39, 9.42, 40.42], [6.43, 6.22, 40.19], [7.16, 0.86, 39.94], [0.04, 9.43, 39.79], [1.93, 8.39, 39.42], [0.46, 11.43, 39.34], [8.11, 5.07, 39.2], [6.64, 8.11, 39.11], [0.33, 7.07, 38.75], [5.5, 9.73, 38.6], [6.24, 4.37, 38.35], [5.18, 7.08, 38.11], [7.57, 11.16, 37.59], [6.51, 2.06, 37.36], [7.25, 8.51, 37.11], [0.13, 5.27, 36.96], [6.11, 10.13, 36.6], [0.54, 7.27, 36.51], [4.09, 6.81, 36.37], [6.72, 3.95, 36.28], [4.51, 8.81, 35.92], [5.59, 5.58, 35.77], [6.32, 0.21, 35.52], [1.16, 8.82, 35.29], [7.69, 7.01, 34.74], [6.58, 9.71, 34.51], [7.31, 4.34, 34.29], [4.31, 7.02, 34.11], [6.21, 6.0, 33.82], [4.7, 9.03, 33.62], [0.08, 8.61, 33.55], [6.78, 11.6, 33.45], [0.42, 10.61, 33.07], [1.64, 7.36, 32.95], [6.42, 7.87, 32.68], [5.32, 10.61, 32.43], [3.76, 8.65, 31.83], [6.72, 5.54, 31.81], [7.39, 0.2, 31.21], [0.28, 8.78, 31.34], [6.17, 1.83, 30.98], [0.7, 10.75, 30.71], [4.23, 10.29, 30.6], [6.87, 7.49, 30.68], [0.48, 6.43, 30.21], [5.94, 9.22, 30.0], [6.52, 3.62, 29.96], [5.54, 6.37, 29.69]], "relaxed_positions_A": [[0.01, 1.38, 7.12], [8.18, 10.06, 7.79], [4.1, 1.5, 7.17], [2.04, 1.48, 7.71], [6.16, 1.47, 7.71], [4.09, 4.59, 7.98], [2.06, 3.02, 8.82], [6.14, 3.01, 8.83], [5.6, 5.87, 9.11], [2.59, 5.87, 9.11], [6.25, 11.74, 8.91], [1.96, 11.76, 8.92], [6.77, 8.96, 9.1], [1.41, 8.96, 9.1], [8.19, 4.58, 10.45], [4.1, 7.16, 10.26], [8.19, 7.52, 10.2], [4.1, 3.99, 10.46], [6.12, 10.35, 10.47], [2.07, 10.35, 10.47], [6.19, 4.46, 10.5], [2.0, 4.46, 10.5], [4.1, 9.98, 10.59], [8.19, 1.55, 10.74], [4.09, 1.71, 10.81], [0.0, 10.82, 10.88], [6.3, 2.72, 11.73], [1.9, 2.72, 11.73], [2.41, 11.7, 12.04], [5.79, 11.7, 12.04], [2.29, 5.88, 11.98], [5.9, 5.88, 11.98], [1.7, 8.87, 12.0], [6.49, 8.87, 12.0], [0.0, 1.11, 13.12], [4.1, 10.35, 13.13], [0.0, 10.28, 13.17], [4.1, 1.86, 13.26], [2.05, 7.37, 13.36], [6.14, 7.37, 13.36], [2.05, 1.47, 13.46], [6.14, 1.47, 13.46], [4.1, 7.76, 13.56], [0.0, 4.38, 13.65], [4.1, 4.45, 13.69], [0.0, 7.01, 13.71], [1.79, 3.09, 14.7], [6.41, 3.09, 14.7], [5.75, 5.9, 14.88], [2.44, 5.9, 14.88], [5.96, 0.0, 14.88], [2.23, 0.0, 14.88], [6.41, 8.72, 15.06], [1.79, 8.72, 15.06], [0.0, 4.79, 16.06], [4.1, 7.35, 16.07], [0.0, 7.42, 16.11], [4.1, 4.04, 16.2], [6.14, 10.34, 16.3], [2.05, 10.34, 16.3], [6.14, 4.43, 16.4], [2.05, 4.43, 16.4], [4.1, 9.95, 16.5], [0.0, 1.52, 16.59], [4.1, 1.45, 16.63], [0.0, 10.69, 16.65], [6.41, 2.82, 17.64], [1.79, 2.82, 17.64], [2.44, 0.0, 17.82], [5.75, 0.0, 17.82], [2.23, 5.9, 17.82], [5.96, 5.9, 17.82], [1.79, 8.99, 18.0], [6.41, 8.99, 18.0], [0.0, 1.11, 19.0], [4.1, 10.35, 19.01], [0.0, 10.28, 19.05], [4.1, 1.86, 19.14], [2.05, 7.37, 19.24], [6.14, 7.37, 19.24], [2.05, 1.47, 19.34], [6.14, 1.47, 19.34], [4.1, 7.76, 19.44], [0.0, 4.38, 19.53], [4.1, 4.45, 19.57], [0.0, 7.01, 19.59], [1.79, 3.09, 20.58], [6.41, 3.09, 20.58], [5.75, 5.9, 20.76], [2.44, 5.9, 20.76], [5.96, 0.0, 20.76], [2.23, 0.0, 20.76], [6.41, 8.72, 20.94], [1.79, 8.72, 20.94], [0.0, 4.79, 21.94], [4.1, 7.35, 21.95], [0.0, 7.42, 21.99], [4.1, 4.04, 22.08], [6.14, 10.34, 22.18], [2.05, 10.34, 22.18], [6.14, 4.43, 22.28], [2.05, 4.43, 22.28], [4.1, 9.95, 22.38], [8.16, 1.46, 22.53], [4.12, 1.34, 22.44], [8.19, 10.63, 22.53], [6.49, 2.92, 23.66], [1.66, 2.97, 23.7], [2.4, 0.13, 23.57], [5.8, 0.11, 23.59], [2.3, 5.95, 23.65], [5.9, 5.92, 23.68], [1.92, 9.11, 23.93], [6.27, 9.09, 23.94], [8.18, 0.97, 24.77], [4.09, 10.08, 24.82], [0.02, 10.25, 24.92], [4.1, 1.77, 25.14], [2.0, 7.34, 25.16], [6.19, 7.34, 25.14], [2.08, 1.46, 25.17], [6.12, 1.42, 25.23], [4.1, 7.82, 25.14], [8.19, 4.24, 25.38], [4.1, 4.64, 25.35], [-0.0, 7.26, 25.21], [1.38, 2.82, 26.57], [6.74, 2.87, 26.5], [5.55, 5.96, 26.54], [2.59, 5.92, 26.51], [6.39, 11.82, 26.8], [1.86, 0.0, 26.62], [6.16, 8.73, 26.88], [2.09, 8.83, 26.81], [4.09, 7.19, 27.69], [6.27, 10.24, 28.01], [2.15, 10.39, 27.92], [4.22, 10.46, 28.5], [-0.02, 1.78, 27.87], [0.06, 10.32, 28.81], [3.05, 10.16, 48.89], [2.05, 1.12, 48.59], [2.75, 7.34, 48.51], [4.01, 4.17, 48.35], [5.87, 3.11, 47.9], [0.16, 0.37, 47.85], [3.58, 11.61, 47.67], [2.39, 2.92, 47.59], [4.22, 1.8, 47.28], [1.22, 4.6, 47.24], [1.89, 10.97, 46.74], [0.75, 1.95, 46.62], [3.29, 5.9, 46.06], [6.26, 2.74, 45.86], [2.87, 3.23, 45.63], [3.99, 0.02, 45.45], [1.76, 4.92, 45.13], [4.41, 2.02, 45.01], [7.97, 1.59, 44.87], [2.38, 10.53, 44.74], [0.17, 3.6, 44.41], [1.28, 0.38, 44.25], [1.98, 6.79, 44.03], [4.99, 3.6, 43.79], [3.32, 1.78, 43.26], [2.25, 4.49, 43.02], [2.99, 10.93, 42.77], [8.16, 1.79, 42.62], [1.86, 0.75, 42.26], [0.39, 3.8, 42.17], [3.94, 3.34, 42.03], [2.47, 6.38, 41.95], [4.35, 5.34, 41.58], [5.43, 2.1, 41.43], [2.07, 2.64, 41.18], [1.01, 5.35, 40.95], [7.5, 3.53, 40.43], [2.34, 0.33, 40.2], [3.08, 6.78, 39.95], [4.15, 3.54, 39.79], [6.04, 2.5, 39.43], [4.57, 5.54, 39.34], [4.02, 10.98, 39.21], [2.55, 2.22, 39.12], [4.44, 1.18, 38.76], [1.42, 3.84, 38.6], [2.15, 10.29, 38.35], [1.09, 1.19, 38.12], [3.49, 5.27, 37.6], [2.42, 7.98, 37.37], [3.16, 2.62, 37.12], [4.23, 11.18, 36.97], [2.02, 4.24, 36.6], [4.65, 1.38, 36.52], [8.2, 0.92, 36.38], [2.63, 9.87, 36.29], [0.42, 2.93, 35.93], [1.5, 11.49, 35.78], [2.24, 6.13, 35.52], [5.27, 2.93, 35.29], [3.59, 1.09, 34.75], [2.53, 3.83, 34.54], [3.2, 10.23, 34.26], [0.21, 1.13, 34.14], [2.09, 0.06, 33.76], [0.62, 3.13, 33.7], [4.18, 2.68, 33.56], [2.75, 5.7, 33.45], [4.62, 4.7, 33.11], [5.72, 1.51, 32.94], [2.33, 1.95, 32.7], [1.24, 4.71, 32.5], [7.8, 2.82, 31.99], [2.54, 11.42, 31.75], [3.28, 5.99, 31.31], [4.34, 2.96, 31.28], [2.11, 7.66, 31.0], [5.04, 4.91, 30.93], [0.25, 4.36, 30.75], [2.78, 1.56, 30.69], [4.65, 0.61, 30.33], [1.63, 3.14, 30.04], [2.37, 9.41, 29.94], [1.79, 0.3, 29.49], [7.15, 4.26, 48.89], [6.15, 7.03, 48.59], [6.85, 1.44, 48.51], [8.11, 10.07, 48.35], [1.77, 9.01, 47.9], [4.26, 6.27, 47.85], [7.67, 5.71, 47.67], [6.49, 8.82, 47.59], [0.12, 7.7, 47.28], [5.32, 10.51, 47.24], [5.99, 5.07, 46.74], [4.85, 7.85, 46.62], [7.39, 11.8, 46.06], [2.16, 8.65, 45.86], [6.97, 9.13, 45.63], [8.09, 5.92, 45.45], [5.86, 10.82, 45.13], [0.31, 7.92, 45.01], [3.88, 7.5, 44.87], [6.48, 4.62, 44.74], [4.27, 9.5, 44.41], [5.37, 6.28, 44.25], [6.08, 0.89, 44.03], [0.89, 9.5, 43.79], [7.42, 7.69, 43.26], [6.35, 10.39, 43.02], [7.09, 5.03, 42.77], [4.07, 7.7, 42.62], [5.95, 6.65, 42.26], [4.48, 9.7, 42.17], [8.03, 9.24, 42.03], [6.56, 0.48, 41.95], [0.26, 11.24, 41.58], [1.33, 8.0, 41.43], [6.17, 8.54, 41.18], [5.1, 11.25, 40.95], [3.4, 9.43, 40.43], [6.43, 6.24, 40.2], [7.17, 0.87, 39.95], [0.05, 9.44, 39.79], [1.94, 8.4, 39.43], [0.47, 11.44, 39.34], [8.12, 5.08, 39.21], [6.65, 8.12, 39.12], [0.34, 7.08, 38.76], [5.51, 9.75, 38.6], [6.25, 4.38, 38.35], [5.19, 7.09, 38.12], [7.58, 11.18, 37.6], [6.52, 2.08, 37.37], [7.26, 8.52, 37.12], [0.14, 5.28, 36.97], [6.12, 10.14, 36.6], [0.55, 7.28, 36.52], [4.1, 6.82, 36.38], [6.73, 3.97, 36.29], [4.52, 8.83, 35.93], [5.6, 5.59, 35.78], [6.33, 0.23, 35.52], [1.17, 8.83, 35.29], [7.7, 7.03, 34.76], [6.59, 9.73, 34.53], [7.33, 4.36, 34.31], [4.33, 7.03, 34.13], [6.22, 6.01, 33.82], [4.71, 9.05, 33.62], [0.1, 8.62, 33.55], [6.8, 11.61, 33.44], [0.44, 10.61, 33.1], [1.66, 7.38, 32.96], [6.43, 7.88, 32.69], [5.33, 10.63, 32.44], [3.78, 8.66, 31.85], [6.73, 5.56, 31.83], [7.42, 0.22, 31.26], [0.31, 8.79, 31.36], [6.2, 1.85, 30.98], [0.72, 10.76, 30.7], [4.24, 10.3, 30.6], [6.89, 7.51, 30.68], [0.49, 6.44, 30.24], [5.97, 9.26, 30.04], [6.55, 3.64, 29.98], [5.56, 6.39, 29.71]], "largest_force_eV_per_A": 0.073}, "notes_on_the_results": {"warnings": ["PbZrO₃'s bare levels, and so the dipole, are those of its partly filled plane, and may be far from a real surface's. So may the line-up, where the crystals hardly bond."]}, "run_times": ["structure search with the learned potential PET-MAD and D3 (308 atoms): 805 s on 16 vCPUs (AMD EPYC).", "r²SCAN+rVV10 potentials and edges of a bulk crystal in our DFT code, 2 runs (12 to 40 atoms): 13 to 16 s each on 16 vCPUs (AMD EPYC, Intel Xeon).", "HSE06 band edges of a bulk crystal in our DFT code (40 atoms): 50 s on 60 vCPUs (AMD EPYC).", "HSE06 band edges of a bulk crystal in our DFT code (12 atoms): 9 s on 16 vCPUs (AMD EPYC).", "r²SCAN+rVV10 relaxation of a slab in our DFT code, 5 runs (140 to 308 atoms): 107 to 2,236 s each on 16 vCPUs (AMD EPYC).", "r²SCAN+rVV10 single point of a slab in our DFT code, 2 runs (308 atoms): 579 to 805 s each on 60 vCPUs (Intel Xeon).", "r²SCAN+rVV10 single point of a slab in our DFT code, 3 runs (140 to 168 atoms): 116 to 183 s each on 16 vCPUs (AMD EPYC, Intel Xeon)."]}